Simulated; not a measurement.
{"series": "The cleavage of diamond-cubic Si on (1 1 1), with P on Si sites", "what_changes": "the coverage", "about": "These values are gathered from the members' own records, and the series may have further members that aren't given here. A pair of members is compared in the methods that have both. The methods disagree on it if two put it in opposite orders, each by more than any stated margin, and it's otherwise too close to tell if one is within that margin. Signs are counted likewise. A percentage is null where the mean size is within the margin. Agreement between methods doesn't show that they're right.", "quantities": [{"quantity": "the change in the relaxed work of separation, in eV for each guest", "methods_and_checks": ["The work of separation is the energy to part the crystal at a cut, per unit area, and so is the sum of the two new faces' energies. The rigid one moves the two sides apart with no atom relaxed, and the traction is its slope with the opening. The relaxed work's change for each guest is the guest's energy on the new face less that in the crystal, which is the segregation energy in Rice and Wang's theory of embrittlement. A negative one weakens the crystal. The number of guests is fixed, as in a fast fracture, and every cell is neutral. r²SCAN relaxed a member in VASP 6.6.1 (a patched build), and any other functional is a single point on its structures, strained to its own lattice but for HSE06 and r²SCAN+rVV10. Values of this sort haven't been checked against measurements."], "members": [{"member": "1.95 per nm²", "note": "The clean slab's relaxation reaches its held middle, whose bonds changed by up to 4.2% and whose forces reach 0.6 eV/Å. So a thicker slab may give a lower work. "}, {"member": "3.9 per nm²", "note": "The clean slab's relaxation reaches its held middle, whose bonds changed by up to 4.3% and whose forces reach 0.6 eV/Å. So a thicker slab may give a lower work. ", "r2SCAN": -1.53, "PBEsol": -1.09, "HSE06": -1.61}, {"member": "7.8 per nm²", "r2SCAN": -1.54, "PBEsol": -1.36, "HSE06": -1.63}]}, {"quantity": "the change in the peak of the rigid traction, in per cent", "methods_and_checks": ["The work of separation is the energy to part the crystal at a cut, per unit area, and so is the sum of the two new faces' energies. The rigid one moves the two sides apart with no atom relaxed, and the traction is its slope with the opening. The relaxed work's change for each guest is the guest's energy on the new face less that in the crystal, which is the segregation energy in Rice and Wang's theory of embrittlement. A negative one weakens the crystal. The number of guests is fixed, as in a fast fracture, and every cell is neutral. r²SCAN relaxed a member in VASP 6.6.1 (a patched build), and any other functional is a single point on its structures, strained to its own lattice but for HSE06 and r²SCAN+rVV10. Values of this sort haven't been checked against measurements."], "members": [{"member": "1.95 per nm²", "note": "The clean slab's relaxation reaches its held middle, whose bonds changed by up to 4.2% and whose forces reach 0.6 eV/Å. So a thicker slab may give a lower work. ", "r2SCAN": -13.0, "PBEsol": -10.6, "r2SCAN+rVV10": -12.3}, {"member": "3.9 per nm²", "note": "The clean slab's relaxation reaches its held middle, whose bonds changed by up to 4.3% and whose forces reach 0.6 eV/Å. So a thicker slab may give a lower work. ", "r2SCAN": -21.8, "PBEsol": -18.2, "r2SCAN+rVV10": -20.7}, {"member": "7.8 per nm²", "r2SCAN": -20.6, "PBEsol": -18.3, "r2SCAN+rVV10": -19.8}], "agreement": {"margin": 1.0, "all methods": {"on_each_member's_sign": {"agree": 3, "disagree": 0}, "on_each_pair's_order": {"agree": 2, "disagree": 0, "too_close_to_tell": 1}}, "PBEsol against r2SCAN": {"on_each_member's_sign": {"agree": 3, "disagree": 0}, "on_each_pair's_order": {"agree": 2, "disagree": 0, "too_close_to_tell": 1}, "mean_difference": 2.77, "mean_absolute_difference_as_percent_of_the_mean_size": 15.0, "mean_absolute_difference_in_changes_between_members_as_percent_of_their_mean_size": 14.8}, "r2SCAN+rVV10 against r2SCAN": {"on_each_member's_sign": {"agree": 3, "disagree": 0}, "on_each_pair's_order": {"agree": 2, "disagree": 0, "too_close_to_tell": 1}, "mean_difference": 0.867, "mean_absolute_difference_as_percent_of_the_mean_size": 4.7, "mean_absolute_difference_in_changes_between_members_as_percent_of_their_mean_size": 4.5}}}]}